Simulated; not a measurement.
{"formula": "Fr2SiF6", "space_group": "Fm-3m", "property": "electric field gradients and quadrupole couplings", "method": {"name": "r²SCAN", "program": "dft", "known_error": "In our tests on 74 crystals, 83 quadrupole couplings of various elements lay typically 10% from the measured ones, and within 25% four times in five, though small ones can be far off."}, "notes": ["The gradients are for atoms at rest. Vzz is the tensor's principal value of largest size.", "The values leave out spin–orbit coupling.", "The remaining notes are on the crystal's structure and ground state.", "Nearly all the compounds of Fr from which the hull is built are copies of like elements' compounds, so a missing competing phase is likelier than usual.", "The gap of a halide in r²SCAN is typically 25 to 35% too narrow, by our tests."], "structure": {"cell": {"a": 9.085}, "sites": [["Fr", "8c", 0.25, 0.25, 0.25], ["Si", "4a", 0, 0, 0], ["F", "24e", 0.1871, 0, 0]], "relaxed_in": "r²SCAN", "starting_structure": "a guess, made by putting other elements into another crystal's structure, with its cell estimated from like compounds, by learned potentials and a fit to DFT's volumes"}, "values": {"sites": {"Fr": {"Vzz_1e21_V_per_m2": 0.0}, "Si": {"Vzz_1e21_V_per_m2": 0.0}, "F": {"Vzz_1e21_V_per_m2": 11.2, "asymmetry": 0.0, "Vzz_axis": "along ⟨100⟩ (towards a neighbouring Si)"}}}, "ground_state": {"method": "r²SCAN", "program": "dft", "energy_above_hull_meV_per_atom": 0, "magnetic_order": "none"}, "notes_on_the_results": {"notes": ["Among the atoms of F, Vzz lies along 3 different directions.", "By Löwdin's projections, F's p orbital along the axis of Vzz holds 1.81 electrons, and the two across it 1.95 each on average. These counts move charge from anions to cations, so they compare only between sites with like neighbours, and to about 0.03 electron. In our tests an imbalance of under 0.2 electron followed the gradient poorly."]}, "run_times": {"this_property": ["r²SCAN single point with electric field gradients (9 atoms, 6×6×6 k-mesh): 9 s on 4 vCPUs (Intel Xeon).", "r²SCAN single point (9 atoms, 6×6×6 k-mesh): 14 s on 4 vCPUs (Intel Xeon).", "Together these used 92 vCPU-seconds."]}}